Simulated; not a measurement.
{"series": "Adsorption of compounds of Zr on 4H-SiC(0001), with one OH on each top Si atom", "what_changes": "the ligands", "about": "These values are gathered from the members' own records, and the series may have further members that aren't given here. A pair of members is compared in the methods that have both. The methods disagree on it if two put it in opposite orders, each by more than any stated margin, and it's otherwise too close to tell if one is within that margin. Signs are counted likewise. A percentage is null where the mean size is within the margin. Agreement between methods doesn't show that they're right.", "quantities": [{"quantity": "adsorption energy, in eV", "methods_and_checks": ["Plane-wave PAW DFT, with one adsorbate in a periodic slab's cell. A learned potential proposed the poses, r²SCAN+rVV10 relaxed the best, and the other functionals took its lowest structure, which they relaxed again on metals and left as it was elsewhere, so another form may be lower in them. Each value is for the lowest structure found in which the adsorbate stays whole, counted from the clean slab and the free adsorbate, and is negative for binding. A member that reacted in every start, or in effect in its lowest structure, is missing. Reactions weren't searched for and no barrier was calculated, so a member with no remark on a lower product may be only metastable too. Members can also differ in their cell, as each one's coverage shows, and unlike surfaces in their slab's thickness and in how fully they're ended."], "members": [{"member": "ZrCl4", "note": "1.0 per nm²; Zr bonded to the surface's O at 2.26 Å, hydrogen-bonded; its class is unchecked against measurements", "r²SCAN+rVV10": -1.2, "rev-vdW-DF2": -0.92, "RPBE-D3": -0.65, "HSE06-D3": -1.33, "ωB97M-V": -1.33}, {"member": "Zr(NMe2)4", "note": "1.0 per nm²; Zr bonded to the surface's O at 2.57 Å, hydrogen-bonded; without the slab its periodic images attract it by 0.12 eV in r²SCAN+rVV10; the search also met a lower product of a reaction, at -2.74 eV in r²SCAN+rVV10; its class is unchecked against measurements", "r²SCAN+rVV10": -1.08, "rev-vdW-DF2": -0.84, "RPBE-D3": -0.8, "HSE06-D3": -0.98, "ωB97M-V": -1.01}, {"member": "ZrCp(NMe2)3", "note": "1.0 per nm²; no bond to the surface; its class is unchecked against measurements", "r²SCAN+rVV10": -0.83, "rev-vdW-DF2": -0.67, "RPBE-D3": -0.76, "HSE06-D3": -0.82, "ωB97M-V": -0.94}, {"member": "Zr(NEtMe)4", "note": "0.6 per nm²; no bond to the surface; its class is unchecked against measurements", "r²SCAN+rVV10": -0.83, "rev-vdW-DF2": -0.67, "RPBE-D3": -0.75, "HSE06-D3": -0.82, "ωB97M-V": -0.93}], "agreement": {"margin": 0.05, "all methods": {"on_each_member's_sign": {"agree": 4, "disagree": 0}, "on_each_pair's_order": {"agree": 0, "disagree": 3, "too_close_to_tell": 3}}, "rev-vdW-DF2 against r²SCAN+rVV10": {"on_each_member's_sign": {"agree": 4, "disagree": 0}, "on_each_pair's_order": {"agree": 5, "disagree": 0, "too_close_to_tell": 1}, "mean_difference": 0.21, "mean_absolute_difference_as_percent_of_the_mean_size": 21.3, "mean_absolute_difference_in_changes_between_members_as_percent_of_their_mean_size": 32.4}, "RPBE-D3 against r²SCAN+rVV10": {"on_each_member's_sign": {"agree": 4, "disagree": 0}, "on_each_pair's_order": {"agree": 0, "disagree": 3, "too_close_to_tell": 3}, "mean_difference": 0.245, "mean_absolute_difference_as_percent_of_the_mean_size": 24.9, "mean_absolute_difference_in_changes_between_members_as_percent_of_their_mean_size": 120.6}, "HSE06-D3 against r²SCAN+rVV10": {"on_each_member's_sign": {"agree": 4, "disagree": 0}, "on_each_pair's_order": {"agree": 5, "disagree": 0, "too_close_to_tell": 1}, "mean_difference": -0.0025, "mean_absolute_difference_as_percent_of_the_mean_size": 6.3, "mean_absolute_difference_in_changes_between_members_as_percent_of_their_mean_size": 50.7}, "ωB97M-V against r²SCAN+rVV10": {"on_each_member's_sign": {"agree": 4, "disagree": 0}, "on_each_pair's_order": {"agree": 5, "disagree": 0, "too_close_to_tell": 1}, "mean_difference": -0.0675, "mean_absolute_difference_as_percent_of_the_mean_size": 10.4, "mean_absolute_difference_in_changes_between_members_as_percent_of_their_mean_size": 44.9}}}]}